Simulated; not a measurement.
{"material": "Fm-3m HfO₂(111) on P-3m1 La₂O₃(0001)", "family": "junctions of semiconductors and insulators", "design": {"substrate": "La2O3", "film": "HfO2 Fm-3m", "fit": 1}, "method": "One abrupt interface between two stoichiometric slabs in vacuum, at 0 K, with the film strained to the substrate. Indices are on the axes of each space group's standard setting. Each crystal was relaxed beforehand in r²SCAN+rVV10 in VASP. The learned potential PET-MAD ranked its faces and endings, and with D3 chose the arrangement, and but for magnetic metals and some other magnets set the film's thinning and inner displacements and each slab's far face, which DFT holds as they are. r²SCAN+rVV10 in our DFT code (PAW, 480 eV, dipole correction) relaxed up to 6 Å on each side of the interface, and the same atoms of each slab alone, for up to three pairs of endings. The values are those of the pair with the highest work of separation less the cost of its two cuts, which is the potential's less what the bare slabs gain in DFT. Band edges are those of the unstrained bulk crystals in HSE06, plus any spin–orbit shift from r²SCAN in VASP, lined up by the atoms' potentials in each slab's middle, and followed to the interface along any field there.", "check_against_measurements": {"summary": "The valence offsets were compared with published measurements on 103 pairs, whatever face was measured, and the conduction offsets on 40, many of them derived from measured gaps. They were 0.91 and 0.93 eV off (root mean square). Half of the valence offsets were within 0.38 eV, but 19 missed by over 1 eV, and the worst by 3.9 eV. Sorted afterwards, those with a face that is said to be made neutral by a partly filled plane, or with a warning of a field, did no better than predicting no change, and those with a gap of over 6 eV were about 1.2 eV off. The work and the dipole are unchecked. About a fifth of the library was added after this comparison: most of its magnets, ordered alloys and semimetals, every crystal of over 24 atoms, and those with Pr, Nd or a noble gas.", "properties": {"valence offset": {"bar": "missed, with a mean error in a change of 0.92 eV, against a bar of 0.35 and 1.76 for predicting no change", "least_change_taken_as_resolved": "0.95 eV"}, "conduction offset": {"bar": "missed, with a mean error in a change of 0.70 eV, against a bar of 0.35 and 1.42 for predicting no change", "least_change_taken_as_resolved": "0.95 eV"}}}, "known_limit": "Our DFT code often warns that a k-mesh, which is shifted off Γ, lacks the crystal's symmetry. For 107 bulk crystals with that warning, the HSE06 gaps were within 0.1 eV of VASP's. Its effect on the slabs is untested.", "warnings": ["Nothing tests how far the two crystals would react in time, or whether this interface could be grown. Other faces, endings or oxygen contents can give very different values."], "substrate": {"formula": "La2O3", "space_group": "P-3m1", "lattice_lengths_A": [3.924, 3.924, 6.077], "face": "(0001)", "cells_in_the_ending": 1, "outer_planes_before_relaxing": "O, La at 0.7 Å, O at 2.1 Å", "on_the_relaxed_bare_face": "each element's outermost atom lies at a depth of 0.0 Å for O and 0.6 Å for La", "hse06_gap_eV": 5.27, "r2scan_rvv10_gap_without_spin_orbit_coupling_eV": 4.18, "spin_orbit_coupling_included": true, "bare_ionisation_energy_eV": 6.37, "bare_electron_affinity_eV": 1.09}, "film": {"formula": "HfO2", "space_group": "Fm-3m", "lattice_lengths_A": [5.038, 5.038, 5.038], "face": "(111)", "cells_in_the_ending": 1, "outer_planes_before_relaxing": "O, Hf at 0.7 Å, O at 1.5 Å, O at 2.9 Å", "on_the_relaxed_bare_face": "each element's outermost atom lies at a depth of 0.0 Å for O and 0.9 Å for Hf", "note": "The lattice lengths are the unstrained crystal's, and the bare levels the strained film's.", "hse06_gap_eV": 5.43, "r2scan_rvv10_gap_without_spin_orbit_coupling_eV": 4.29, "spin_orbit_coupling_included": true, "bare_ionisation_energy_eV": 8.13, "bare_electron_affinity_eV": 2.7}, "fit": "4 cells of HfO₂(111) on 3 of La₂O₃(0001), with [1-10] along [1-100], in 40.0 Å² and 129 atoms; the film is strained by −4.6% and −4.6% in the plane and +6.1% along its normal", "values": {"valence_offset_eV": -1.34, "conduction_offset_eV": -1.19, "work_of_separation_J_per_m2": 1.19, "shortest_distance_across_A": 2.01, "interface_dipole_eV": 0.42, "alignment": "staggered (type II), with the lower conduction edge in HfO₂ and the higher valence edge in La₂O₃"}, "standard_errors": {}, "definitions": {"valence_offset_eV": "The film's valence edge less the substrate's.", "conduction_offset_eV": "The film's conduction edge less the substrate's.", "work_of_separation_J_per_m2": "The energy to part the interface into two relaxed slabs, with the film still strained.", "shortest_distance_across_A": "The shortest distance between an atom of the substrate and one of the film.", "interface_dipole_eV": "How far joining raises the film's levels against the substrate's, from where a common vacuum level puts them."}, "search": ["the learned potential PET-MAD, with D3's dispersion, relaxed 32 placings, and has a work of separation of 1.45 J/m² for this one", "La₂O₃ ends, before relaxing and in one cell of its face, in O, La at 0.7 Å, O at 2.1 Å", "HfO₂ ends, before relaxing and in one cell of its face, in O, Hf at 0.7 Å, O at 1.5 Å, O at 2.9 Å"], "other_endings": [], "bonding": "shortest distance across 2.01 Å (Hf–O, the film's atom first); contacts within 1.17 times their covalent radii and 0.7 Å of both atoms' shortest: Hf–O 2.5 per nm² at 2.01 Å, O–La 7.5 per nm² at 2.84–2.91 Å", "structure": {"cell_A": [[0.0, 6.797, 0.0], [-5.886, -3.398, 0.0], [0.0, 0.0, 51.84]], "symbols": "O La O La O O La O La O O La O La O O La O La O O La O La O O La O La O O La O La O O La O La O O La O La O O Hf O O Hf O O Hf O O Hf O O Hf O O Hf O O Hf O O Hf O O Hf O O Hf O O Hf O O Hf O O Hf O O Hf O O Hf O O Hf O O Hf O O Hf O O Hf O O Hf O O Hf O O Hf O O Hf O O Hf O O Hf O O Hf O O Hf O O Hf O", "substrate_atoms": 45, "positions_from_the_learned_potential_A": [[-3.93, 2.26, 6.5], [-1.96, 1.13, 7.13], [-3.92, 0.01, 8.67], [-3.93, 2.26, 10.16], [-1.96, 1.13, 10.83], [-3.92, 2.27, 12.6], [-1.96, 1.13, 13.26], [-3.92, 0.0, 14.75], [-3.92, 2.27, 16.24], [-1.96, 1.13, 16.9], [-4.04, 2.32, 18.69], [-1.97, 1.13, 19.33], [-3.53, 0.19, 20.87], [-3.84, 2.26, 22.3], [-1.96, 1.14, 23.35], [-0.0, 2.26, 6.5], [-3.93, 4.53, 7.13], [-5.88, -3.39, 8.67], [-0.0, 2.26, 10.16], [-3.92, 4.53, 10.83], [-0.0, 2.27, 12.6], [-3.92, -2.27, 13.26], [0.0, 0.0, 14.75], [-0.0, 2.27, 16.24], [-3.92, -2.27, 16.9], [-5.78, -1.07, 18.69], [-3.92, 4.53, 19.41], [-0.36, 0.24, 20.87], [-0.05, 2.2, 22.29], [-3.92, -2.27, 22.08], [-1.96, 5.66, 6.5], [-0.0, 4.53, 7.13], [-1.96, 3.4, 8.67], [-1.96, 5.66, 10.16], [-5.88, 1.13, 10.83], [-1.96, 5.66, 12.6], [-0.0, 4.53, 13.26], [-1.96, 3.4, 14.75], [-1.96, 5.66, 16.24], [-0.0, 4.53, 16.9], [-1.96, 5.54, 18.68], [-0.0, 4.53, 19.43], [-1.99, 2.97, 20.87], [-1.99, -1.05, 22.3], [-5.88, 1.13, 22.08], [-3.92, -2.25, 45.34], [-4.9, 2.84, 44.45], [-2.94, 2.85, 43.65], [-4.9, 2.85, 42.21], [-2.94, 2.85, 41.4], [-3.92, -2.25, 40.59], [-2.94, 2.85, 39.1], [-3.92, -2.25, 38.3], [-4.9, 2.85, 37.49], [-3.92, -2.25, 36.02], [-4.9, 2.85, 35.21], [-2.94, 2.85, 34.4], [-4.9, 2.85, 32.93], [-2.94, 2.85, 32.13], [-3.92, -2.25, 31.32], [-2.98, 2.93, 29.83], [-3.91, 4.53, 28.97], [-4.91, 2.69, 28.1], [-3.92, -2.25, 26.84], [-4.88, 2.82, 25.96], [-3.07, 3.03, 24.86], [-3.92, 1.15, 45.34], [-4.9, -0.55, 44.45], [-2.94, -0.55, 43.65], [-4.9, -0.55, 42.21], [-2.94, -0.55, 41.4], [-3.92, 1.15, 40.59], [-2.94, -0.55, 39.1], [-3.92, 1.15, 38.3], [-4.9, -0.55, 37.49], [-3.92, 1.15, 36.02], [-4.9, -0.55, 35.21], [-2.94, -0.55, 34.4], [-4.9, -0.55, 32.93], [-2.94, -0.55, 32.13], [-3.92, 1.15, 31.32], [-2.96, -0.65, 29.75], [-3.91, 1.14, 29.13], [-4.98, -0.41, 28.12], [-3.72, 1.1, 26.43], [-4.88, -0.58, 25.97], [-2.97, -0.83, 24.84], [-0.97, -0.55, 45.34], [-1.96, 4.54, 44.45], [-5.88, 1.15, 43.65], [-1.96, 4.55, 42.21], [-5.88, 1.15, 41.4], [-0.97, -0.55, 40.59], [-5.88, 1.15, 39.1], [-0.97, -0.55, 38.3], [-1.95, 4.55, 37.49], [-0.97, -0.55, 36.02], [-1.95, 4.55, 35.21], [-5.88, 1.15, 34.4], [-1.96, 4.55, 32.93], [-5.88, 1.15, 32.13], [-0.97, -0.55, 31.32], [-0.01, 4.57, 29.89], [-0.99, -0.54, 28.93], [-1.81, 4.48, 28.1], [-1.06, -0.41, 26.61], [-1.94, 4.5, 25.96], [-0.0, 4.56, 25.04], [-0.97, 2.85, 45.34], [-1.96, 1.15, 44.45], [-5.88, -2.25, 43.65], [-1.96, 1.15, 42.21], [-5.88, -2.25, 41.4], [-0.97, 2.85, 40.59], [-5.88, -2.25, 39.1], [-0.97, 2.85, 38.3], [-1.95, 1.15, 37.49], [-0.97, 2.85, 36.02], [-1.95, 1.15, 35.21], [-5.88, -2.25, 34.4], [-1.96, 1.15, 32.93], [-5.88, -2.25, 32.13], [-0.97, 2.85, 31.32], [-5.78, -2.28, 29.75], [-0.97, 2.83, 29.13], [-1.98, 1.19, 28.43], [-1.03, 2.66, 26.43], [-1.94, 1.12, 25.34], [-5.62, -2.29, 24.84]], "relaxed_positions_A": [[-3.93, 2.26, 6.5], [-1.96, 1.13, 7.13], [-3.92, 0.01, 8.67], [-3.93, 2.26, 10.16], [-1.96, 1.13, 10.83], [-3.92, 2.27, 12.6], [-1.96, 1.13, 13.26], [-3.92, 0.0, 14.75], [-3.92, 2.27, 16.24], [-1.96, 1.13, 16.9], [-4.0, 2.31, 18.71], [-1.96, 1.13, 19.31], [-3.65, 0.19, 20.87], [-3.87, 2.26, 22.29], [-1.96, 1.15, 23.38], [-0.0, 2.26, 6.5], [-3.93, 4.53, 7.13], [-5.88, -3.39, 8.67], [-0.0, 2.26, 10.16], [-3.92, 4.53, 10.83], [0.0, 2.27, 12.6], [-3.92, -2.27, 13.26], [0.0, 0.0, 14.75], [0.0, 2.27, 16.24], [-3.92, -2.27, 16.9], [-5.81, -1.09, 18.71], [-3.92, 4.53, 19.38], [-0.3, 0.13, 20.87], [-0.04, 2.21, 22.28], [-3.92, -2.27, 22.22], [-1.96, 5.66, 6.5], [-0.0, 4.53, 7.13], [-1.96, 3.4, 8.67], [-1.96, 5.66, 10.16], [-5.88, 1.13, 10.83], [-1.96, 5.66, 12.6], [0.0, 4.53, 13.26], [-1.96, 3.4, 14.75], [-1.96, 5.66, 16.24], [0.0, 4.53, 16.9], [-1.96, 5.57, 18.7], [-0.0, 4.53, 19.39], [-1.93, 3.07, 20.86], [-1.99, -1.08, 22.31], [-5.89, 1.13, 22.45], [-3.92, -2.24, 45.42], [-4.91, 2.86, 44.54], [-2.94, 2.86, 43.73], [-4.91, 2.86, 42.29], [-2.94, 2.86, 41.48], [-3.92, -2.24, 40.67], [-2.94, 2.86, 39.19], [-3.92, -2.24, 38.38], [-4.9, 2.86, 37.57], [-3.92, -2.24, 36.1], [-4.9, 2.86, 35.3], [-2.94, 2.86, 34.49], [-4.91, 2.86, 33.02], [-2.94, 2.86, 32.21], [-3.92, -2.24, 31.4], [-2.99, 2.94, 29.92], [-3.92, 4.55, 29.06], [-4.92, 2.71, 28.19], [-3.93, -2.23, 26.95], [-4.89, 2.84, 26.06], [-3.07, 3.02, 24.98], [-3.92, 1.16, 45.42], [-4.91, -0.54, 44.54], [-2.94, -0.54, 43.73], [-4.91, -0.54, 42.29], [-2.94, -0.54, 41.48], [-3.92, 1.16, 40.67], [-2.94, -0.54, 39.19], [-3.92, 1.16, 38.38], [-4.9, -0.54, 37.57], [-3.92, 1.16, 36.1], [-4.9, -0.54, 35.3], [-2.94, -0.54, 34.49], [-4.91, -0.54, 33.02], [-2.94, -0.54, 32.21], [-3.92, 1.16, 31.4], [-2.97, -0.64, 29.85], [-3.91, 1.15, 29.17], [-4.98, -0.41, 28.22], [-3.71, 1.11, 26.59], [-4.89, -0.56, 26.07], [-2.97, -0.8, 24.95], [-0.98, -0.54, 45.42], [-1.96, 4.56, 44.54], [-5.89, 1.16, 43.73], [-1.96, 4.56, 42.29], [-5.89, 1.16, 41.48], [-0.98, -0.54, 40.67], [-5.89, 1.16, 39.19], [-0.98, -0.54, 38.38], [-1.96, 4.56, 37.57], [-0.98, -0.54, 36.1], [-1.96, 4.56, 35.3], [-5.89, 1.16, 34.49], [-1.96, 4.56, 33.02], [-5.89, 1.16, 32.21], [-0.98, -0.54, 31.4], [-0.01, 4.58, 29.99], [-0.99, -0.52, 28.99], [-1.82, 4.5, 28.2], [-1.07, -0.37, 26.72], [-1.95, 4.51, 26.06], [-0.0, 4.57, 25.24], [-0.98, 2.86, 45.42], [-1.96, 1.16, 44.54], [-5.89, -2.24, 43.73], [-1.96, 1.16, 42.29], [-5.89, -2.24, 41.48], [-0.98, 2.86, 40.67], [-5.89, -2.24, 39.19], [-0.98, 2.86, 38.38], [-1.96, 1.16, 37.57], [-0.98, 2.86, 36.1], [-1.96, 1.16, 35.3], [-5.89, -2.24, 34.49], [-1.96, 1.16, 33.02], [-5.89, -2.24, 32.21], [-0.98, 2.86, 31.4], [-5.79, -2.26, 29.85], [-0.98, 2.85, 29.17], [-1.98, 1.19, 28.55], [-1.05, 2.65, 26.59], [-1.95, 1.13, 25.39], [-5.64, -2.26, 24.95]], "largest_force_eV_per_A": 0.072}, "notes_on_the_results": {"warnings": ["In the slab of HfO₂, the elements' potentials have shifted from the bulk's by amounts that differ by 0.38 eV, and their mean places its edges."]}, "run_times": ["structure search with the learned potential PET-MAD and D3 (129 atoms): 284 s on 16 vCPUs (AMD EPYC).", "r²SCAN+rVV10 potentials and edges of a bulk crystal in our DFT code, 2 runs (3 to 5 atoms): 6 to 7 s each on 16 vCPUs (AMD EPYC, Intel Xeon).", "HSE06 band edges of a bulk crystal in our DFT code, 2 runs (3 to 5 atoms): 7 to 8 s each on 16 vCPUs (AMD EPYC, Intel Xeon).", "r²SCAN+rVV10 relaxation of a slab in our DFT code, 3 runs (45 to 129 atoms): 53 to 1,870 s each on 16 vCPUs (AMD EPYC, Intel Xeon).", "r²SCAN+rVV10 single point of a slab in our DFT code, 3 runs (45 to 129 atoms): 18 to 210 s each on 16 vCPUs (AMD EPYC, Intel Xeon)."]}